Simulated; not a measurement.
{"material": "amorphous Si₉₅Al₅ oxide", "family": "silicate, aluminate and oxynitride glasses", "design": {"Al": 5, "Mg": 0, "Sr": 0, "La": 0, "Y": 0, "Sc": 0, "Ta": 0, "Ti": 0, "nitrogen": 0}, "nominal_atomic_percent": {"Si": 31.93, "Al": 1.68, "O": 66.39}, "method": "One small cell of this glass, which a learned potential quenched from the melt. r²SCAN in the DFT code relaxed the atoms without spin, in a cell whose volume the potential had set, and HSE06 was run on the result. A gap lies between a cell's highest filled and lowest empty levels at Γ, so tail and defect states count. The formation energy is from the elements' crystals and O₂ and N₂ molecules, with no correction. The quench is many orders of magnitude faster than any real melt's, and the glass has no hydrogen or pores, so a deposited film may be denser or lighter. This composition may crystallise or unmix when it is really melted.", "check_against_measurements": "None of these values has been checked against measurements.", "atoms_in_the_cell": {"Al": 2, "O": 53, "Si": 25}, "shows_crystalline_order": false, "formation_energy_ev_per_atom": -2.931, "r2scan_gap_ev": 5.006, "hse06_gap_ev": 6.111, "relaxation": {"converged": true, "steps": 7, "energy_change_ev": -0.067, "largest_force_left_ev_per_angstrom": 0.024}, "structure_from_the_learned_potential": {"cubic_cell_side_angstrom": 10.612, "positions_angstrom": {"Al": [[9.17, 0.946, 8.509], [5.747, 4.479, 8.847]], "O": [[4.238, 4.545, 4.109], [9.2, 4.677, 3.868], [8.551, 5.435, 6.3], [2.568, 1.891, 9.417], [2.26, 2.887, 6.927], [5.855, 0.589, 3.092], [2.27, 7.828, 9.107], [8.256, 4.943, 1.361], [0.132, 8.321, 7.575], [2.449, 9.732, 7.373], [4.31, 3.627, 8.546], [9.774, 9.445, 1.593], [5.886, 0.744, 10.602], [5.049, 9.342, 1.431], [9.146, 7.088, 2.802], [9.75, 10.099, 4.847], [0.917, 0.672, 0.521], [7.972, 7.639, 0.669], [7.985, 1.793, 9.465], [1.136, 1.117, 5.251], [7.422, 9.152, 2.667], [7.23, 9.964, 5.61], [10.522, 3.62, 5.912], [4.989, 9.358, 6.858], [6.561, 5.452, 4.651], [6.278, 5.194, 7.408], [1.09, 10.509, 2.954], [1.609, 8.707, 0.977], [6.664, 7.481, 6.138], [7.588, 1.92, 1.585], [6.173, 8.659, 9.779], [8.295, 7.451, 8.684], [0.009, 1.785, 8.919], [9.223, 9.888, 9.051], [4.104, 9.944, 9.398], [1.825, 6.038, 0.204], [2.253, 7.2, 6.53], [8.141, 1.377, 4.193], [0.135, 5.196, 1.882], [0.116, 6.297, 5.289], [10.443, 7.637, 10.04], [1.895, 3.531, 4.384], [6.316, 3.098, 3.512], [4.16, 1.168, 7.494], [1.02, 3.376, 0.233], [8.81, 1.048, 6.813], [6.467, 5.925, 10.092], [5.33, 8.862, 4.204], [2.299, 6.265, 4.003], [5.779, 5.182, 2.05], [6.397, 3.552, 10.486], [2.623, 4.436, 2.072], [1.305, 8.754, 4.756]], "Si": [[6.76, 4.916, 0.818], [7.006, 1.904, 0.065], [6.997, 5.892, 6.16], [3.959, 10.201, 7.789], [1.269, 2.721, 5.649], [7.223, 7.47, 9.889], [5.286, 9.837, 10.485], [2.715, 4.714, 3.664], [5.865, 9.598, 2.842], [0.703, 9.995, 1.476], [8.626, 8.371, 1.948], [6.041, 8.899, 5.709], [9.315, 5.494, 2.495], [1.405, 4.71, 1.041], [9.783, 4.978, 5.37], [5.743, 4.579, 3.605], [3.318, 2.443, 8.089], [0.708, 10.29, 4.516], [1.403, 7.55, 10.442], [7.012, 1.719, 3.113], [1.084, 1.921, 10.075], [9.665, 8.384, 8.801], [1.474, 7.157, 5.092], [8.49, 0.345, 5.429], [1.771, 8.282, 7.64]]}}, "structure_relaxed_by_dft": {"cubic_cell_side_angstrom": 10.612, "positions_angstrom": {"Al": [[9.179, 0.967, 8.494], [5.756, 4.468, 8.842]], "O": [[4.223, 4.577, 4.127], [9.182, 4.671, 3.886], [8.555, 5.434, 6.313], [2.576, 1.886, 9.419], [2.252, 2.865, 6.937], [5.877, 0.58, 3.066], [2.254, 7.815, 9.114], [8.257, 4.935, 1.369], [0.132, 8.352, 7.586], [2.459, 9.718, 7.387], [4.336, 3.598, 8.53], [9.777, 9.439, 1.569], [5.911, 0.732, 10.596], [5.075, 9.326, 1.423], [9.164, 7.081, 2.785], [9.73, 10.116, 4.792], [0.925, 0.627, 0.487], [7.964, 7.631, 0.668], [7.97, 1.832, 9.437], [1.125, 1.11, 5.252], [7.437, 9.14, 2.671], [7.23, 9.992, 5.605], [10.497, 3.587, 5.927], [5.0, 9.351, 6.859], [6.557, 5.432, 4.667], [6.28, 5.217, 7.423], [1.103, 10.498, 2.944], [1.611, 8.677, 0.982], [6.686, 7.489, 6.135], [7.596, 1.943, 1.576], [6.191, 8.675, 9.748], [8.294, 7.459, 8.672], [0.018, 1.796, 8.927], [9.201, 9.905, 9.054], [4.106, 9.941, 9.405], [1.785, 6.01, 0.19], [2.244, 7.192, 6.539], [8.128, 1.425, 4.203], [0.138, 5.171, 1.919], [0.121, 6.271, 5.3], [10.431, 7.66, 10.042], [1.88, 3.564, 4.411], [6.273, 3.1, 3.488], [4.166, 1.154, 7.494], [1.032, 3.347, 0.258], [8.853, 1.058, 6.789], [6.463, 5.929, 10.095], [5.343, 8.863, 4.197], [2.29, 6.29, 4.011], [5.775, 5.203, 2.059], [6.39, 3.568, 10.486], [2.616, 4.456, 2.086], [1.275, 8.762, 4.788]], "Si": [[6.761, 4.924, 0.828], [7.02, 1.905, 0.059], [7.009, 5.899, 6.161], [3.965, 10.189, 7.787], [1.263, 2.713, 5.657], [7.231, 7.478, 9.88], [5.3, 9.835, 10.482], [2.697, 4.74, 3.678], [5.886, 9.592, 2.838], [0.713, 9.973, 1.466], [8.64, 8.366, 1.94], [6.051, 8.911, 5.701], [9.317, 5.484, 2.508], [1.397, 4.692, 1.052], [9.786, 4.956, 5.383], [5.72, 4.588, 3.607], [3.319, 2.422, 8.086], [0.693, 10.294, 4.5], [1.384, 7.533, 10.445], [7.007, 1.735, 3.102], [1.093, 1.903, 10.078], [9.659, 8.408, 8.807], [1.46, 7.162, 5.108], [8.494, 0.37, 5.409], [1.765, 8.275, 7.646]]}}, "run_times": ["a learned potential's quench at 7 K/ps in LAMMPS, 4 melts to a run, 4 runs (399 to 401 atoms): 2,878 to 3,019 s each on 4 vCPUs (Intel Xeon).", "a learned potential's quench of 6 small cells in LAMMPS (80 atoms): 178 s on 4 vCPUs (Intel Xeon).", "r²SCAN relaxation, 6 runs (80 atoms): 15 to 34 s each on 16 vCPUs (AMD EPYC).", "r²SCAN single point, 6 runs (80 atoms): 5 to 7 s each on 16 vCPUs (AMD EPYC).", "HSE06 single point, 6 runs (80 atoms): 11 to 37 s each on 16 vCPUs (AMD EPYC, Intel Xeon)."]}